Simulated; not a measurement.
{"formula": "Rb2Nb(IO3)6", "space_group": "R-3", "property": "effective masses", "method": {"name": "r²SCAN without spin–orbit coupling or phonons, as the bare bands' conductivity masses, averaged over each edge's carriers at 300 K", "program": "The DFT code and BoltzTraP2 26.3.1", "known_error": "We have no test on magnets or on bands as narrow as its holes', whose masses depend strongly on the functional, and whose real carriers often hop as small polarons."}, "notes": ["A carrier's mass is the harmonic mean over directions.", "The distance to the next band is the least at one k-point, among the states within 0.1 eV of the edge.", "The masses are averaged over magnetic domains.", "A density-of-states mass is that of one band with both spins which would hold as many carriers.", "Spin–orbit coupling on its heavy atoms can change the masses markedly.", "The moments are held in their order, which a real crystal may have lost at 300 K. Another order, even of nearly the same energy, can halve or double a heavy mass.", "Coordinates of k are in the reciprocal axes of the conventional cell.", "The remaining notes are on the crystal's structure and ground state.", "r²SCAN can choose the wrong magnetic order, or give one to a crystal that really has none."], "caution": "Some of these results are doubtful; see the notes after them.", "structure": {"cell": {"a": 11.596, "c": 11.504}, "sites": [["Rb", "6c", 0, 0, 0.3323], ["Nb", "3a", 0, 0, 0], ["I", "18f", 0.0154, 0.3949, 0.7778], ["O", "18f", 0.0425, 0.5764, 0.3596], ["O", "18f", 0.0649, 0.5473, 0.1229], ["O", "18f", 0.0421, 0.1542, 0.1089]], "relaxed_in": "r²SCAN", "starting_structure": "a guess, made by putting other elements into another crystal's structure, and relaxing or resizing it with learned potentials"}, "values": {"electron_mass_mₑ": 2.7, "electron_masses_by_direction_mₑ": {"in the ab plane": 2.3, "along c": 4.4}, "electron_density_of_states_mass_mₑ": 1.8, "effective_density_of_conduction_states_at_300_K_per_cm3": 6.3e+19, "conduction_bottom_at": "zone-boundary point k = (0.5, 0.5, 0)", "distance_to_the_next_conduction_band_of_its_spin_eV": 0.08, "distance_to_the_conduction_bottom_of_the_other_spin_eV": 0.21, "hole_mass_mₑ": 25, "hole_masses_by_direction_mₑ": {"in the ab plane": 24, "along c": 30}, "hole_density_of_states_mass_mₑ": 8.0, "effective_density_of_valence_states_at_300_K_per_cm3": 5.6e+20, "valence_top_at": "zone-boundary point k = (0.5, 0.5, 0)", "distance_to_the_next_valence_band_of_its_spin_eV": 2.87, "distance_to_the_valence_top_of_the_other_spin_eV": 2.9}, "ground_state": {"method": "r²SCAN", "program": "dft", "energy_above_hull_meV_per_atom": 22, "magnetic_order": "ferromagnetic", "kind_of_order_is_decided_in_this_method": false}, "notes_on_the_results": {"notes": ["The gap of these bands, 0.44 eV, is well under HSE06's, 1.51, so their edges may be other states than the real ones, or have other shapes.", "The remaining notes are on the crystal's structure and ground state.", "The magnetic order is undecided, since the lowest states are too close to rank with confidence. The spins lie 7.7 Å or more apart and hardly couple, so they would be paramagnetic at all but the lowest temperatures.", "A distortion to a lower symmetry strains the crystal by up to 0.7% and shifts atoms by up to 0.05 Å, which is averaged out in the structure that is given.", "Without a U, the gap in r²SCAN of a compound with moments on an open d shell can be several times too narrow."]}, "run_times": {"this_property": ["r²SCAN single point with band energies, 6 runs (27 atoms, 96 k-points, spin-polarised): from 31 s (bands at 1 k-point) to 5.2 min (bands at 320 k-points) on 16 vCPUs, summing to 14 min.", "BoltzTraP2, band interpolation and Boltzmann transport (27 atoms, 7 bands, 567 irreducible k-points): 4 s on 4 vCPUs (AMD EPYC).", "Together these used 3.6 vCPU-hours."]}}